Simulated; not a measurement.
{"series": "Local modes of Zr_Hf–H_i in polar orthorhombic HfO₂, by charge", "what_changes": "the charge", "about": "These values are gathered from the members' own records, and the series may have further members that aren't given here. A pair of members is compared in the methods that have both. The methods disagree on it if two put it in opposite orders, each by more than any stated margin, and it's otherwise too close to tell if one is within that margin. Signs are counted likewise. A percentage is null where the mean size is within the margin. Agreement between methods doesn't show that they're right.", "quantities": [{"quantity": "the harmonic wavenumber of the highest local vibrational mode of the defect's light atoms and their neighbours, in cm⁻¹", "methods_and_checks": ["Plane-wave PAW DFT in VASP, by finite displacements, in cells of 64 to 224 sites. Each method relaxes the defect itself, on one fixed lattice. A mode counts as local only outside the host's phonon bands, so a defect with none may still vibrate faster than one whose mode lies in a gap between them. Another method's value is for the mode that is highest in r²SCAN, though it may not be that method's own highest. It's r²SCAN's value times their ratio, which may be from a smaller cell or fewer k-points. A small v is a vacancy. For modes of H, r²SCAN passed a check against 43 measured lines, mostly stretches, in Si, Ge, III–V and II–VI compounds and oxides. Taking the anharmonic fundamental where one is given, it was 3.3% off on average and 12% at worst, and its changes between defects in one host were 15% off, with the right sign in all 61 that were over 3%. Ten of those stretches have only a harmonic value, which was 5% too high on average. With the same anharmonic shifts, HSE06 was about 4% off (mostly too high), PBEsol 6% (mostly too low) and RPBE 3%."], "members": [{"member": "-1", "note": "In r²SCAN it lies 100% above the host's phonon bands. The light atom with the largest share is H (98%), which is nearest to Hf at 1.95 Å and Zr at 1.99 Å.", "r²SCAN": 1570.0, "HSE06": 1565.0, "PBEsol": 1504.0, "RPBE": 1556.0}, {"member": "+1", "note": "In r²SCAN it lies 353% above the host's phonon bands. The light atom with the largest share is H (94%), which is nearest to O at 0.97 Å and Zr at 2.42 Å.", "r²SCAN": 3567.0, "HSE06": 3642.0, "PBEsol": 3353.0, "RPBE": 3474.0}], "agreement": {"margin": 10.0, "all methods": {"on_each_member's_sign": {"agree": 2, "disagree": 0}, "on_each_pair's_order": {"agree": 1, "disagree": 0}}, "HSE06 against r²SCAN": {"on_each_member's_sign": {"agree": 2, "disagree": 0}, "on_each_pair's_order": {"agree": 1, "disagree": 0}, "mean_difference": 35.0, "mean_absolute_difference_as_percent_of_the_mean_size": 1.6, "mean_absolute_difference_in_changes_between_members_as_percent_of_their_mean_size": 4.0}, "PBEsol against r²SCAN": {"on_each_member's_sign": {"agree": 2, "disagree": 0}, "on_each_pair's_order": {"agree": 1, "disagree": 0}, "mean_difference": -140.0, "mean_absolute_difference_as_percent_of_the_mean_size": 5.5, "mean_absolute_difference_in_changes_between_members_as_percent_of_their_mean_size": 7.4}, "RPBE against r²SCAN": {"on_each_member's_sign": {"agree": 2, "disagree": 0}, "on_each_pair's_order": {"agree": 1, "disagree": 0}, "mean_difference": -53.5, "mean_absolute_difference_as_percent_of_the_mean_size": 2.1, "mean_absolute_difference_in_changes_between_members_as_percent_of_their_mean_size": 4.0}}}]}